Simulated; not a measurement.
{"formula": "Ca2MoN3", "space_group": "P-1", "property": "orbital make-up of the electronic states", "method": {"name": "r²SCAN, with Löwdin's projections of the states", "program": "our DFT code", "known_error": "In our tests on 61 crystals, our DFT code and VASP agreed within 0.05 eV on a centre and 1 point on a share nine times in ten, but another choice of orbitals often changes a share by 10 to 60% of itself, and typically moves a centre by 0.1 eV, or by 0.3 for an early metal's d and 0.7 for a metal's p."}, "notes": ["Our DFT code projects the states on free atoms' orbitals, made orthogonal by Löwdin's method, and our own script averages over energy, so counts and shares are approximate.", "A shell's centre is the mean energy of the middle 80% of its filled states, over all its element's atoms, and its marks are the means around their 10% and 90% points. Its count includes its share of the bonds, so a formally empty shell has one too.", "What a shell has below the lowest energy that is counted, as in the 2s bands of N, O and F, is left out, so its count can be short.", "Energies are from the valence-band top, and states are counted down to −12 eV. A shell may have gaps between its marks, so its centre is a mean and needn't be a level. Weight in a distant band can pull a mark far out, and the centre too.", "The shares of the highest filled and the lowest empty state are means over any states that are degenerate with them. Those within 0.3 eV can differ, since a flatter band nearby can outweigh that state.", "The rest of the states lies in shells that aren't named, such as most elements' outer s, or in no orbital, as between the atoms. Most metals' empty p shells aren't projected on, so their neighbours' counts and shares take in part of that weight.", "The empty d shell of Ca is projected on for the shares, and not for the counts.", "The d shell of Ca is wide enough to take in part of the neighbours' states, so its weight in the filled states can be too high.", "The remaining notes are on the crystal's structure and ground state.", "The gap in r²SCAN is typically 20 to 30% too narrow, by our tests."], "caution": "The crystal's structure or ground state is in some doubt; see the notes after the results.", "structure": {"cell": {"a": 5.768, "b": 5.921, "c": 6.493, "alpha": 72.14, "beta": 67.89, "gamma": 63.08}, "sites": [["Ca", "2i", 0.0857, 0.1948, 0.1894], ["Ca", "2i", 0.3467, 0.5578, 0.2895], ["Mo", "2i", 0.3452, 0.0625, 0.6983], ["N", "2i", 0.0759, 0.3751, 0.7604], ["N", "2i", 0.3121, 0.8823, 0.4941], ["N", "2i", 0.4267, 0.8179, 0.9359]], "relaxed_in": "r²SCAN", "starting_structure": "a guess, made by putting other elements into another crystal's structure, and relaxing or resizing it with learned potentials"}, "values": {"filled_shells": {"Mo 4d": {"electrons_per_atom": 4.2, "centre_eV": -4.14, "lower_mark_eV": -5.4, "upper_mark_eV": -0.8}, "N 2p": {"electrons_per_atom": 4.3, "centre_eV": -3.32, "lower_mark_eV": -5.1, "upper_mark_eV": -1.8}}, "shares_within_0.3_eV_of_the_valence_band_top_percent": {"Mo 4d": 54, "N 2p": 27, "Ca 3d": 10, "the rest": 9}, "shares_within_0.3_eV_of_the_conduction_band_bottom_percent": {"Ca 3d": 40, "Mo 4d": 36, "N 2p": 17, "the rest": 6}, "shares_of_the_highest_filled_state_percent": {"Mo 4d": 56, "N 2p": 29, "Ca 3d": 8, "the rest": 8}, "shares_of_the_lowest_empty_state_percent": {"Ca 3d": 45, "Mo 4d": 35, "N 2p": 14, "the rest": 6}}, "ground_state": {"method": "r²SCAN", "program": "our DFT code", "energy_above_hull_meV_per_atom": 68, "magnetic_order": "none"}, "notes_on_the_results": {"notes": ["The remaining notes are on the crystal's structure and ground state.", "Learned potentials relaxed some other structures of this formula and put them higher, and DFT didn't calculate them, so one may still be lower."]}, "run_times": {"this_property": ["Our DFT code, r²SCAN single point with density of states, 2 runs (12 atoms, 5×5×5 k-mesh, 1,210-point k-mesh for the density of states): 37 to 47 s each on 16 vCPUs (AMD EPYC).", "Of these, the runs added for the analysis of the shells (methods run: r²SCAN) used 9.9 vCPU-minutes.", "Of these, the runs added for the analysis of the band edges (methods run: r²SCAN) used 13 vCPU-minutes.", "A calculation may also rest on runs that weren't added for it."]}}